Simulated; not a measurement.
{"series": "Adsorption of the hydrides of Si, P, S and Cl on bare α-quartz SiO₂(0001), closed by siloxane bridges, beyond DFT", "what_changes": "the element", "about": "These values are gathered from the members' own records, and the series may have further members that aren't given here. A pair of members is compared in the methods that have both. The methods disagree on it if two put it in opposite orders, each by more than any stated margin, and it's otherwise too close to tell if one is within that margin. Signs are counted likewise. A percentage is null where the mean size is within the margin. Agreement between methods doesn't show that they're right.", "quantities": [{"quantity": "adsorption energy, in eV", "methods_and_checks": ["Plane-wave PAW DFT, with one adsorbate in a periodic slab's cell. A learned potential proposed the poses, r²SCAN+rVV10 relaxed the best, and the other functionals took its lowest structure, which they relaxed again on metals and left as it was elsewhere, so another form may be lower in them. Each value is for the lowest structure found in which the adsorbate stays whole, counted from the clean slab and the free adsorbate, and is negative for binding. A member that reacted in every start, or in effect in its lowest structure, is missing. Reactions weren't searched for and no barrier was calculated, so a member with no remark on a lower product may be only metastable too. Members can also differ in their cell, as each one's coverage shows, and unlike surfaces in their slab's thickness and in how fully they're ended. The methods beyond DFT are single points on r²SCAN+rVV10's structures. The RPA takes the whole slab and PBEsol's orbitals, and rSE adds renormalised single excitations. A CCSD(T)-corrected value is RPA+rSE's on the slab, or failing that r²SCAN+rVV10's, plus CCSD(T)'s difference from it on a capped cluster."], "members": [{"member": "SiH4", "note": "0.7 per nm²; no bond to the surface; in r²SCAN+rVV10 its class is unchecked against measurements; in CCSD(T) its class is unchecked against measurements", "CCSD(T)-corrected": -0.15, "RPA+rSE": -0.16, "RPA": -0.12, "r²SCAN+rVV10": -0.17, "rev-vdW-DF2": -0.17, "RPBE-D3": -0.19, "HSE06-D3": -0.24, "ωB97M-V": -0.2}, {"member": "H2S", "note": "0.7 per nm²; no bond to the surface; in r²SCAN+rVV10 its class is unchecked against measurements; in CCSD(T) its class is unchecked against measurements", "CCSD(T)-corrected": -0.17, "RPA+rSE": -0.17, "RPA": -0.13, "r²SCAN+rVV10": -0.18, "rev-vdW-DF2": -0.17, "RPBE-D3": -0.21, "HSE06-D3": -0.23, "ωB97M-V": -0.19}, {"member": "HCl", "note": "0.7 per nm²; hydrogen-bonded; in r²SCAN+rVV10 its class is unchecked against measurements; in CCSD(T) its class is unchecked against measurements", "CCSD(T)-corrected": -0.19, "RPA+rSE": -0.19, "RPA": -0.15, "r²SCAN+rVV10": -0.21, "rev-vdW-DF2": -0.19, "RPBE-D3": -0.24, "HSE06-D3": -0.24, "ωB97M-V": -0.21}], "agreement": {"margin": 0.05, "all methods": {"on_each_member's_sign": {"agree": 3, "disagree": 0}, "on_each_pair's_order": {"agree": 0, "disagree": 0, "too_close_to_tell": 3}}, "RPA+rSE against CCSD(T)-corrected": {"on_each_member's_sign": {"agree": 3, "disagree": 0}, "on_each_pair's_order": {"agree": 0, "disagree": 0, "too_close_to_tell": 3}, "mean_difference": -0.00333, "mean_absolute_difference_as_percent_of_the_mean_size": 2.0, "mean_absolute_difference_in_changes_between_members_as_percent_of_their_mean_size": null}, "RPA against CCSD(T)-corrected": {"on_each_member's_sign": {"agree": 3, "disagree": 0}, "on_each_pair's_order": {"agree": 0, "disagree": 0, "too_close_to_tell": 3}, "mean_difference": 0.0367, "mean_absolute_difference_as_percent_of_the_mean_size": 21.6, "mean_absolute_difference_in_changes_between_members_as_percent_of_their_mean_size": null}, "r²SCAN+rVV10 against CCSD(T)-corrected": {"on_each_member's_sign": {"agree": 3, "disagree": 0}, "on_each_pair's_order": {"agree": 0, "disagree": 0, "too_close_to_tell": 3}, "mean_difference": -0.0167, "mean_absolute_difference_as_percent_of_the_mean_size": 9.8, "mean_absolute_difference_in_changes_between_members_as_percent_of_their_mean_size": null}, "rev-vdW-DF2 against CCSD(T)-corrected": {"on_each_member's_sign": {"agree": 3, "disagree": 0}, "on_each_pair's_order": {"agree": 0, "disagree": 0, "too_close_to_tell": 3}, "mean_difference": -0.00667, "mean_absolute_difference_as_percent_of_the_mean_size": 3.9, "mean_absolute_difference_in_changes_between_members_as_percent_of_their_mean_size": null}, "RPBE-D3 against CCSD(T)-corrected": {"on_each_member's_sign": {"agree": 3, "disagree": 0}, "on_each_pair's_order": {"agree": 0, "disagree": 0, "too_close_to_tell": 3}, "mean_difference": -0.0433, "mean_absolute_difference_as_percent_of_the_mean_size": 25.5, "mean_absolute_difference_in_changes_between_members_as_percent_of_their_mean_size": null}, "HSE06-D3 against CCSD(T)-corrected": {"on_each_member's_sign": {"agree": 3, "disagree": 0}, "on_each_pair's_order": {"agree": 0, "disagree": 0, "too_close_to_tell": 3}, "mean_difference": -0.0667, "mean_absolute_difference_as_percent_of_the_mean_size": 39.2, "mean_absolute_difference_in_changes_between_members_as_percent_of_their_mean_size": null}, "ωB97M-V against CCSD(T)-corrected": {"on_each_member's_sign": {"agree": 3, "disagree": 0}, "on_each_pair's_order": {"agree": 0, "disagree": 0, "too_close_to_tell": 3}, "mean_difference": -0.03, "mean_absolute_difference_as_percent_of_the_mean_size": 17.6, "mean_absolute_difference_in_changes_between_members_as_percent_of_their_mean_size": null}}}]}